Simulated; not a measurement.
{"property": "how strain changes a point defect's energies", "host": "zinc-blende BAs", "formula": "BAs", "defect": "Ni on a site of B", "symbol": "Ni_B", "method": "Plane-wave PAW DFT, in a supercell of 256 sites with one k-point away from Γ, Gaussian smearing of 0.01 eV and no symmetry, at 0 K and without vibrations, dispersion or spin–orbit coupling. Each charge starts from its own lowest site, structure and spin, which a search of many sites, rebonded shapes and random moves had found in r²SCAN and HSE06, without strain. HSE06 relaxed the atoms to 0.005 eV/Å without strain, and to 0.01 at each strain of the series. DD-r²SCAN and r²SCAN each moved the atoms again, without strain. Each method has its own lattice and elastic constants, and its cutoff's middle is 390 eV in HSE06, 570 eV in DD-r²SCAN and 570 eV in r²SCAN. DD-r²SCAN is a dielectric-dependent global hybrid on r²SCAN, whose 10.7% of exact exchange is the inverse of r²SCAN's optical permittivity. G₀W₀ gives only the slope of the host's gap, on r²SCAN's orbitals and lattice and among 6×6×6 k-points. Each relaxed cell was searched for lower electronic states, with an open shell's net spin held. A strained one starts from the unstrained structure and magnetic order, so another form may come lower under strain. Dipoles come from the stress less the perfect supercell's, averaged over the defect's own symmetry. Charged formation energies have Kumagai and Oba's correction, with r²SCAN's static permittivity and its slope in the strain. Their dipoles take the band edge's own slope, in place of the program's estimated offset.", "known_error": "Against measurements, and as a share of their mean size, HSE06 missed the volumes of 12 dopants in Si, Ge, GaAs and diamond by 20% on average, the pressure shifts of 16 levels in Si, Ge, GaAs and InP by 19%, and the traceless dipoles of 6 defects in Si and diamond by 26%, with every clear sign right. Most of those levels' shifts are largely the band's own. No other host was checked, and so no oxide or nitride.", "definitions": "Strain and stress are positive in tension. The conventional cell's a lies along x and its b in the plane of x and y, and tensors are listed as xx, yy, zz, yz, xz and xy. The elastic dipole is minus the formation energy's slope in the strain, with the atoms' chemical potentials fixed. The relaxation volume is that energy's slope in the pressure, where 1 Å³ is 6.24 meV/GPa. It's the crystal's change of volume at a fixed number of sites. An atom's listed neighbours are only its nearest, and may leave out bonds that are over about a tenth longer. A charged defect's values depend on where its electrons go, and have the Fermi level tied to the valence band's top unless they name the conduction band. Where a strain splits either edge, dipoles and slopes take its mean, while the series takes the highest valence state and the lowest conduction one. Under biaxial strain the crystal is a film on the named plane with a free face, and under uniaxial stress a bar along the named direction with free sides, both by linear elasticity. Slopes are for the printed orientation under each equivalent plane or direction. The series takes at each sign the one that lowers the energy most, as if the defect could turn. Each charge is oriented and turned by itself, so the difference of two charges' printed slopes needn't be a level's.", "notes": [], "host_crystal": {"space_group": "F-43m", "a_b_c_Å": {"HSE06": [4.771, 4.771, 4.771], "DD-r²SCAN": [4.773, 4.773, 4.773], "r²SCAN": [4.784, 4.784, 4.784]}, "volume_per_atom_Å3": {"HSE06": 13.58, "DD-r²SCAN": 13.59, "r²SCAN": 13.69}, "bulk_modulus_GPa": {"HSE06": 146, "DD-r²SCAN": 145, "r²SCAN": 141}, "elastic_constants_in_HSE06_GPa": {"C11": 296, "C12": 71, "C44": 160}, "band_gap_eV": {"HSE06": 1.82, "DD-r²SCAN": 1.87, "r²SCAN": 1.38}, "gap_under_pressure_meV_per_GPa": {"HSE06": -6.7, "DD-r²SCAN": -6.5, "r²SCAN": -7.1, "G₀W₀": -5.5}, "dipole_to_add_per_unit_charge_for_the_conduction_band_in_HSE06_eV": [-1.0, -1.0, -1.0, 0.0, 0.0, 0.0]}, "states": [{"charge": 0, "net_spin_μB": 3, "structure_in_HSE06": {"point_group_within_0.04_Å": "-43m", "in_words": "One Ni has 4 As at 2.23 Å, and lies on a site of B, which in the perfect crystal has 4 neighbours at a mean 2.07 Å. The largest moments, in μB, are 1.30 on Ni, 0.19 on As, 0.19 on As and 0.19 on As.", "nearest_atoms_Å": ["Ni 0.00 0.00 0.00", "As 1.29 1.29 1.29", "As 1.29 -1.29 -1.29", "As -1.29 1.29 -1.29", "As -1.29 -1.29 1.29"]}, "Bader_charges_and_volumes_in_HSE06": "Ni +0.13 e and 13.3 Å³; the perfect host's As -0.20 e and 18.5 Å³; the perfect host's B +0.20 e and 8.7 Å³", "elastic_dipole_eV": {"HSE06": [9.6, 9.6, 9.6, 0.0, 0.0, 0.0], "DD-r²SCAN": [9.4, 9.4, 9.4, 0.0, 0.0, 0.0], "r²SCAN": [9.0, 9.0, 9.0, 0.0, 0.0, 0.0]}, "relaxation_volume_Å3": {"HSE06": 10.6, "DD-r²SCAN": 10.4, "r²SCAN": 10.2}, "slopes_of_the_formation_energy": {"meV_per_%_of_biaxial_strain": {"(0 0 1), (0 1 0), (1 0 0)": {"HSE06": -147, "DD-r²SCAN": -145, "r²SCAN": -138}}, "meV_per_%_of_strain_under_uniaxial_stress": {"[1 1 0], [1 -1 0], [1 0 -1], [0 1 1], [0 1 -1], [1 0 1]": {"HSE06": -72, "DD-r²SCAN": -71, "r²SCAN": -68}}}}, {"charge": -1, "net_spin_μB": 2, "structure_in_HSE06": {"point_group_within_0.04_Å": "mm2", "in_words": "One Ni has 4 As at 2.21 to 2.25 Å, and lies 0.15 Å from a site of B, which in the perfect crystal has 4 neighbours at a mean 2.07 Å. The largest moments, in μB, are 1.22 on Ni, 0.11 on As and 0.11 on As.", "nearest_atoms_Å": ["Ni 0.00 0.00 0.00", "As 1.35 1.35 1.11", "As -1.35 -1.35 1.11", "As 1.24 -1.24 -1.40", "As -1.24 1.24 -1.40"]}, "Bader_charges_and_volumes_in_HSE06": "Ni +0.19 e and 13.0 Å³", "elastic_dipole_eV": {"HSE06": [11.5, 11.5, 7.5, 0.0, 0.0, 4.6], "DD-r²SCAN": [11.1, 11.1, 7.0, 0.0, 0.0, 4.7], "r²SCAN": [10.3, 10.3, 6.2, 0.0, 0.0, 4.7]}, "relaxation_volume_Å3": {"HSE06": 11.2, "DD-r²SCAN": 10.8, "r²SCAN": 10.2}, "relaxation_volume_with_the_Fermi_level_at_the_conduction_band_Å3": {"HSE06": 12.2, "DD-r²SCAN": 11.8, "r²SCAN": 11.3}, "slopes_of_the_formation_energy": {"meV_per_%_of_biaxial_strain": {"(0 0 1)": {"HSE06": -194, "DD-r²SCAN": -189, "r²SCAN": -177}, "(0 1 0), (1 0 0)": {"HSE06": -135, "DD-r²SCAN": -130, "r²SCAN": -118}}, "meV_per_%_of_strain_under_uniaxial_stress": {"[1 1 0]": {"HSE06": -142, "DD-r²SCAN": -141, "r²SCAN": -134}, "[1 -1 0]": {"HSE06": -48, "DD-r²SCAN": -45, "r²SCAN": -40}, "[1 0 -1], [0 1 1], [0 1 -1], [1 0 1]": {"HSE06": -66, "DD-r²SCAN": -64, "r²SCAN": -58}}}}, {"charge": -2, "net_spin_μB": 1, "structure_in_HSE06": {"point_group_within_0.04_Å": "3m", "in_words": "One Ni has 4 As at 2.19 to 2.23 Å, and lies on a site of B, which in the perfect crystal has 4 neighbours at a mean 2.07 Å. The largest moments, in μB, are 0.79 on Ni.", "nearest_atoms_Å": ["Ni 0.00 0.00 0.00", "As 1.39 -1.20 -1.20", "As -1.20 1.39 -1.20", "As -1.20 -1.20 1.39", "As 1.29 1.29 1.29"]}, "Bader_charges_and_volumes_in_HSE06": "Ni +0.02 e and 13.3 Å³", "elastic_dipole_eV": {"HSE06": [9.8, 9.8, 9.8, -2.2, -2.2, -2.2], "DD-r²SCAN": [9.3, 9.3, 9.3, -2.4, -2.4, -2.4], "r²SCAN": [8.6, 8.6, 8.6, -2.6, -2.6, -2.6]}, "relaxation_volume_Å3": {"HSE06": 10.8, "DD-r²SCAN": 10.3, "r²SCAN": 9.8}, "relaxation_volume_with_the_Fermi_level_at_the_conduction_band_Å3": {"HSE06": 12.9, "DD-r²SCAN": 12.3, "r²SCAN": 12.0}, "slopes_of_the_formation_energy": {"meV_per_%_of_biaxial_strain": {"(0 0 1), (0 1 0), (1 0 0)": {"HSE06": -149, "DD-r²SCAN": -143, "r²SCAN": -132}}, "meV_per_%_of_strain_under_uniaxial_stress": {"[1 1 0], [0 1 1], [1 0 1]": {"HSE06": -51, "DD-r²SCAN": -46, "r²SCAN": -39}, "[1 -1 0], [1 0 -1], [0 1 -1]": {"HSE06": -95, "DD-r²SCAN": -94, "r²SCAN": -91}}}}], "levels": [{"transition": "(0/-1)", "above_the_valence_band_eV": {"HSE06": 0.59, "DD-r²SCAN": 0.67, "r²SCAN": 0.56}, "growth_of_its_distance_from_the_valence_band_meV_per_GPa": {"HSE06": 3, "DD-r²SCAN": 2, "r²SCAN": 0}, "growth_of_its_distance_from_the_conduction_band_meV_per_GPa": {"HSE06": -10, "DD-r²SCAN": -9, "r²SCAN": -7}}, {"transition": "(-1/-2)", "notes": ["In r²SCAN it lies outside the gap."], "above_the_valence_band_eV": {"HSE06": 1.63, "DD-r²SCAN": 1.67, "r²SCAN": 1.38}, "growth_of_its_distance_from_the_valence_band_meV_per_GPa": {"HSE06": -3, "DD-r²SCAN": -3, "r²SCAN": -3}, "growth_of_its_distance_from_the_conduction_band_meV_per_GPa": {"HSE06": -4, "DD-r²SCAN": -3, "r²SCAN": -4}}], "agreement_of_the_methods": "Each of the defect's volumes and slopes has 3 methods. Of the 17 that aren't close to zero, they agree on every sign, and their range is a median 9% of the largest size.", "series_in_HSE06": {"hydrostatic_pressure": {"volume_change_%": [-1.5, 0.0, 1.5], "pressure_GPa": [2.26, 0.0, -2.11], "band_gap_eV": [1.804, 1.819, 1.834], "charge_0": {"change_in_formation_energy_meV": [146, 0, -143], "mean_distance_from_Ni_to_its_4_nearest_As_Å": [2.221, 2.231, 2.242]}, "charge_-1": {"change_in_formation_energy_meV": [153, 0, -151], "mean_distance_from_Ni_to_its_4_nearest_As_Å": [2.217, 2.228, 2.239]}, "charge_-2": {"change_in_formation_energy_meV": [148, 0, -146], "mean_distance_from_Ni_to_its_4_nearest_As_Å": [2.194, 2.204, 2.214]}, "(0/-1)_above_the_valence_band_eV": [0.595, 0.588, 0.579], "(-1/-2)_above_the_valence_band_eV": [1.626, 1.632, 1.638]}, "biaxial_strain_on_(0 0 1)_unless_another_is_named": {"strain_%": [-2.0, -1.0, 0.0, 1.0, 2.0], "stress_GPa": [-7.17, -3.45, 0.0, 3.2, 6.18], "volume_change_per_unit_strain": 1.52, "band_gap_eV": [1.547, 1.685, 1.819, 1.603, 1.396], "rise_of_the_valence_top_beyond_its_mean_slope_meV": [111, 53, 0, 99, 195], "what_spin–orbit_coupling_would_add_to_that_rise_meV": [-2, -1, 0, -33, -47], "charge_0": {"change_in_formation_energy_meV": [281, 144, 0, -149, -302], "mean_distance_from_Ni_to_its_4_nearest_As_Å": [2.21, 2.22, 2.231, 2.242, 2.254]}, "charge_-1": {"plane": ["(0 1 0)", "(0 1 0)", null, "(0 0 1)", "(0 0 1)"], "change_in_formation_energy_meV": [124, 73, 0, -295, -586], "mean_distance_from_Ni_to_its_4_nearest_As_Å": [2.204, 2.216, 2.228, 2.239, 2.25]}, "charge_-2": {"change_in_formation_energy_meV": [52, 37, 0, -356, -740], "mean_distance_from_Ni_to_its_4_nearest_As_Å": [2.183, 2.194, 2.204, 2.214, 2.222]}, "(0/-1)_above_the_valence_band_eV": [0.43, 0.517, 0.588, 0.442, 0.303], "(-1/-2)_above_the_valence_band_eV": [1.561, 1.596, 1.632, 1.571, 1.478], "notes": ["At -2% and +2%, (-1/-2) lies in the conduction band, so the charge -2 isn't stable in the gap there, though the supercell holds it."]}, "uniaxial_stress_along_[1 1 0]_unless_another_is_named": {"strain_%": [-1.0, 0.0, 1.0], "stress_GPa": [-3.36, 0.0, 3.17], "volume_change_per_unit_strain": 0.75, "band_gap_eV": [1.709, 1.819, 1.705], "rise_of_the_valence_top_beyond_its_mean_slope_meV": [70, 0, 48], "what_spin–orbit_coupling_would_add_to_that_rise_meV": [-26, 0, -14], "charge_0": {"change_in_formation_energy_meV": [70, 0, -74], "mean_distance_from_Ni_to_its_4_nearest_As_Å": [2.226, 2.231, 2.237]}, "charge_-1": {"direction": ["[1 -1 0]", null, "[1 1 0]"], "change_in_formation_energy_meV": [-25, 0, -190], "mean_distance_from_Ni_to_its_4_nearest_As_Å": [2.222, 2.228, 2.233]}, "charge_-2": {"direction": ["[1 1 0]", null, "[1 -1 0]"], "change_in_formation_energy_meV": [-96, 0, -192], "mean_distance_from_Ni_to_its_4_nearest_As_Å": [2.198, 2.204, 2.209]}, "(0/-1)_above_the_valence_band_eV": [0.492, 0.588, 0.472], "(-1/-2)_above_the_valence_band_eV": [1.562, 1.632, 1.63]}}, "run_times": ["HSE06 relaxation and search for lower states of the perfect supercell, in the DFT code (256 atoms): 41 s on one H200.", "HSE06 relaxation and search for lower states, in the DFT code, 3 runs (256 atoms): 58 to 108 s each on one H100.", "HSE06 relaxations and searches for lower states under strain of the perfect supercell, in the DFT code, 4 runs (256 atoms): 72 to 138 s each on one H200.", "HSE06 relaxations and searches for lower states under strain, in the DFT code, 3 runs (256 atoms): 362 to 626 s each on one H100.", "HSE06 relaxations and searches for lower states under strain of the perfect supercell, in the DFT code (256 atoms): 144 s on one H100.", "DD-r²SCAN relaxation and search for lower states of the perfect supercell, in the DFT code (256 atoms): 87 s on one H200.", "DD-r²SCAN relaxation and search for lower states, in the DFT code, 3 runs (256 atoms): 85 to 137 s each on one H100.", "r²SCAN relaxation and search for lower states of the perfect supercell, in the DFT code (256 atoms): 246 s on 32 vCPUs (AMD EPYC).", "r²SCAN relaxation and search for lower states, in the DFT code, 3 runs (256 atoms): 425 to 658 s each on 32 vCPUs (AMD EPYC 9755)."]}